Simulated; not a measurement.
{"film": "amorphous Ga–Zn oxide (Ga:Zn = 2:1)", "defect": "one added Cl", "series": "Added Cl atoms in amorphous Ga–Zn oxide (Ga:Zn = 2:1), from site to site", "method": "Plane-wave PAW DFT in our DFT code, at the one k-point (¼, ¼, ¼) and at the film's own fixed lattice. r²SCAN found the structures, with the middle of a smooth cutoff at 330 eV in the searches and then at 540 eV. HSE06, DD-PBE0 and HISS are single points at those structures, at 510 eV. DD-PBE0 has 1/ε∞ = 0.313 of exact exchange, by the film's calculated ε∞, and HISS is a double range-separated hybrid. An even number of electrons was relaxed without spin, and then tested for a lower magnetic state in r²SCAN, but not in the hybrids. \"HSE06, relaxed\" is no single point, but has each structure converged again in HSE06. At each charge DFT relaxed starting structures about the site. Where a first round of those gave a form of the wanted sort, with an even number of electrons, a learned potential proposed more. The lowest form of that sort was taken, which needn't be the lowest in the cell. Where hops were searched, it then settled, step by step, into any lower minimum that it reaches with its charge kept, either over less than 0.2 eV or, if that minimum is no hop away, by a way no higher than its lowest hop. The film wasn't annealed about it. Only the ion Cl⁻ was searched, between the film's atoms or in the place of an O that it pushes out. The first starts lay within about 3.5 Å of the chosen O, and were followed wherever they relaxed to. A hop moves the defect by over 1.5 Å, or changes which anions are bonded to each other. It keeps its charge all the way, and in r²SCAN has a barrier back of at least 0.15 eV. Ways on which the charge leaves for a band weren't aimed at, and don't count. A move of under 2.5 Å counts only if the ion both loses a metal and gains one. Changing places with an O was hardly searched. A hop may only cross the void that it's in, and leaving that can take several times as much, so the lowest doesn't show how mobile it is. A hop's barrier is r²SCAN's highest saddle over the start, with no zero-point energy or correction for images. Where it has several, those within 0.1 eV of that one were tested too, and some lower ones, as where its prefactor is large. Its rate adds the waiting time over any of them that lengthens the wait by a quarter or more in some method. An untested one may still be the slowest. A rate is along that one way, and counts no time in any minimum but the start. A hop's end may fall further. A single hop may be undone, so these aren't the activation energies of diffusion. Climbing-image nudged elastic bands (NEBs) ran towards the likeliest neighbouring minima. A saddle was sought at each hump, and any that converged was relaxed down both sides, until saddles, or NEBs with no hump, joined the two ends, or a few rounds had run. The lowest hops found are given, with each sort of end in turn. Rates are from harmonic transition-state theory with quantum modes and no thermal expansion, times Skodje and Truhlar's tunnelling factor for a parabolic barrier. A prefactor is one saddle's rate divided by exp(−barrier/kT), so it includes the zero-point energy, which the barrier leaves out. Every method's rate has r²SCAN's prefactor, in which any other mode within 15 cm⁻¹ of zero counts as 15. The modes are the whole cell's, at the lower cutoff. Structures and charges are r²SCAN's. A way that was still unjoined after a few rounds of NEBs was dropped, unless those put it under every joined hop, in which case more were run. In, Ga and Zn count as bonded to O, F or N within 2.65, 2.35 and 2.5 Å, and to Cl within 0.35 more. Two anions are bonded within 2.1 Å, or 2.3 with Cl. A metal's count of O leaves out an added O₂. Its bond to O is broken or made if it passes that length by 0.15 Å on both sides.", "film's_making": "The film is modelled by 8 cubic, periodic and stoichiometric cells of 168 atoms, with no surface and no hydrogen of their own. A learned potential cooled each from a melt, at 10 K/ps from 1,900 to 700 K, at no pressure. r²SCAN relaxed the cells to zero pressure, though a cube keeps a shear stress of about 1 GPa, and aged them: it put a vacancy (neutral, and +2) or a proton at each O, or a hydride beside each metal atom, relaxed, undid that and relaxed again, and kept any form that was over 0.04 eV lower with no O–O or metal–metal bond. A wider search can still find lower ones. A sputtered or ALD film isn't made so, and its structure may differ.", "known_errors": "At 14 sites of seven such defects in two compositions, r²SCAN's search was repeated with about twice the starts and paths. Two, of F and Cl in an O's place, found lower starts and hadn't ended. Of the others' 14 lowest barriers, eight stayed within 0.05 eV, and six fell, by 3 to 23%, so a lower hop is often missed. Converged again in cells four times as large, in r²SCAN at the lower cutoff, 13 barriers moved by 0.06 eV (root mean square; 4% of their mean), and one of them by about 20%. Another, which moves 26 atoms, didn't converge there. At the same structures, 94 r²SCAN barriers, none of them O₂'s, differed in VASP by 0.05 eV (root mean square; 4% of their mean), and the oxide ion's by 9%. Against the RPA at the same structures, 131 barriers of F, Cl, N₂ and the oxide ion differed by 8% in r²SCAN, 4% in HSE06, 5% in DD-PBE0 and 14% in HISS (root mean squares, over their mean of 1.3 eV). These defects' prefactors weren't tested, and nor was the harmonic approximation.", "lab_check": "We know of no measured barrier or rate that is surely this defect's, so these values are unchecked.", "cell": {"atoms": "Ga48 Zn24 O96", "side_Å": 12.9, "film's_density_g/cm³": 5.08}, "site": "cell 7, site 112, an O that was chosen at random, apart from its cell's others", "charges": [{"charge": "−1", "start": {"it_is": "a chloride ion", "its_anions": [{"atom": "Cl", "its_metals_(and_how_many_O_each_has)": "Zn at 2.31 Å (3 O), Zn at 2.40 Å (3 O)", "Bader_charge_e": -0.64}]}, "search": "42 relaxations at neighbouring places, 39 NEBs and 36 saddles, some of which may be the same", "hops": [{"hop": "Cl moves to another place", "its_move_Å": 3.32, "its_metals": {"kept": "none", "lost": "Zn2", "gained": "Ga2"}, "saddles_on_the_way": 3, "film's_change": {"furthest_move": "Cl by 3.32 Å", "move_over_0.5_Å": "1 Cl, 11 O, 1 Ga and 2 Zn", "bonds_broken": "3 Ga–O and 3 Zn–O", "bonds_made": "5 Ga–O and 4 Zn–O"}, "saddle": {"its_unstable_mode_moves_most": "Cl", "its_anions": [{"atom": "Cl", "its_metals_(and_how_many_O_each_has)": "Zn at 2.55 Å (4 O), Ga at 2.67 Å (4 O)", "Bader_charge_e": -0.71}], "atoms_within_3.5_Å_of_the_moving_Cl_xyz": "Cl 0.00 0.00 0.00; Zn -1.05 -2.29 -0.41; Ga -0.99 -0.84 2.34; Ga 1.42 2.24 -0.56; O -2.09 -1.51 1.03; O 2.61 1.22 0.49; O 0.66 2.66 1.08; O -0.06 0.67 2.90; Ga 1.61 1.37 2.14; O 0.92 1.78 -2.30; O 2.39 -0.90 -1.81; O -2.09 -1.47 -1.92; O 0.58 -3.17 -0.27; Ga 1.80 -2.58 -1.43", "imaginary_wavenumber_cm⁻¹": 69}, "end": {"it_is": "a chloride ion", "its_anions": [{"atom": "Cl", "its_metals_(and_how_many_O_each_has)": "Ga at 2.37 Å (4 O), Ga at 2.62 Å (4 O)", "Bader_charge_e": -0.68}]}, "end_over_the_start_eV": {"r²SCAN": 0.15, "HSE06": 0.26, "DD-PBE0": 0.33, "HISS": 0.58, "HSE06, relaxed": 0.26}, "barrier_eV": {"r²SCAN": 1.25, "HSE06": 1.37, "DD-PBE0": 1.44, "HISS": 1.7, "HSE06, relaxed": 1.37}, "barrier's_range_across_methods": {"eV": 0.45, "percent_of_their_mean": 32}, "zero-point_change_eV": -0.07, "other_saddles_that_slow_it": [{"over_r²SCAN's_highest_eV": {"r²SCAN": -0.12, "HSE06": -0.14, "DD-PBE0": -0.13, "HISS": -0.14}, "imaginary_wavenumber_cm⁻¹": 108, "zero-point_change_eV": -0.06, "prefactor_THz": {"100 °C": 6.6, "250 °C": 4.8, "400 °C": 4.2}}], "rates": {"100 °C": {"prefactor_THz": 62.0, "log10_of_the_rate_per_second": {"r²SCAN": -3.1, "HSE06": -4.8, "DD-PBE0": -5.8, "HISS": -9.2, "HSE06, relaxed": -4.8}, "range_in_decades": 6.1}, "250 °C": {"prefactor_THz": 45.0, "log10_of_the_rate_per_second": {"r²SCAN": 1.4, "HSE06": 0.3, "DD-PBE0": -0.4, "HISS": -2.8, "HSE06, relaxed": 0.3}, "range_in_decades": 4.3}, "400 °C": {"prefactor_THz": 39.0, "log10_of_the_rate_per_second": {"r²SCAN": 3.9, "HSE06": 3.0, "DD-PBE0": 2.5, "HISS": 0.6, "HSE06, relaxed": 3.1}, "range_in_decades": 3.3}}, "notes": ["Its rates count the other saddle given too, while the barrier and the prefactor beside them are those of r²SCAN's highest alone. A height over it is from single points at both saddles, as the search left them, with spin tested only at a narrow gap. Relaxed HSE06 takes HSE06's.", "Much of the cell rearranges on the way, so its barrier and prefactor may depend strongly on the cell's size."]}, {"hop": "Cl moves to another place", "its_move_Å": 5.13, "its_metals": {"kept": "Zn", "lost": "Zn", "gained": "Zn2"}, "saddles_on_the_way": 1, "film's_change": {"furthest_move": "Cl by 5.13 Å", "move_over_0.5_Å": "1 Cl, 2 O and 1 Zn", "bonds_broken": "1 Zn–O", "bonds_made": "1 Ga–O"}, "saddle": {"its_unstable_mode_moves_most": "Cl", "its_anions": [{"atom": "Cl", "its_metals_(and_how_many_O_each_has)": "Zn at 2.33 Å (3 O), Zn at 2.39 Å (4 O), Zn at 2.42 Å (3 O)", "Bader_charge_e": -0.63}], "atoms_within_3.5_Å_of_the_moving_Cl_xyz": "Cl 0.00 0.00 0.00; Zn 1.73 -1.54 -0.21; Zn -0.83 -0.16 -2.23; Zn -0.76 1.98 1.16; O 0.15 -2.53 -0.66; O 1.06 1.96 1.51; Ga -1.61 -2.19 -0.27; O -0.74 1.81 -2.04; O -2.44 1.53 0.39; O -2.42 -1.09 -1.55; O 2.42 -1.34 1.61; O -2.06 -2.00 1.51; O 2.34 2.27 -1.17; Ga 1.02 2.27 -2.42", "imaginary_wavenumber_cm⁻¹": 56}, "end": {"it_is": "a chloride ion", "its_anions": [{"atom": "Cl", "its_metals_(and_how_many_O_each_has)": "Zn at 2.36 Å (3 O), Zn at 2.40 Å (4 O), Zn at 2.61 Å (4 O)", "Bader_charge_e": -0.66}]}, "end_over_the_start_eV": {"r²SCAN": -0.44, "HSE06": -0.44, "DD-PBE0": -0.46, "HISS": -0.48, "HSE06, relaxed": -0.44}, "barrier_eV": {"r²SCAN": 1.98, "HSE06": 2.01, "DD-PBE0": 2.01, "HISS": 2.06, "HSE06, relaxed": 2.01}, "barrier's_range_across_methods": {"eV": 0.07, "percent_of_their_mean": 4}, "zero-point_change_eV": 0.0, "rates": {"100 °C": {"prefactor_THz": 5.9, "log10_of_the_rate_per_second": {"r²SCAN": -14.0, "HSE06": -14.4, "DD-PBE0": -14.4, "HISS": -15.0, "HSE06, relaxed": -14.4}, "range_in_decades": 1.0}, "250 °C": {"prefactor_THz": 6.0, "log10_of_the_rate_per_second": {"r²SCAN": -6.3, "HSE06": -6.6, "DD-PBE0": -6.6, "HISS": -7.0, "HSE06, relaxed": -6.6}, "range_in_decades": 0.7}, "400 °C": {"prefactor_THz": 6.0, "log10_of_the_rate_per_second": {"r²SCAN": -2.1, "HSE06": -2.3, "DD-PBE0": -2.3, "HISS": -2.6, "HSE06, relaxed": -2.3}, "range_in_decades": 0.6}}}], "barriers_of_the_other_hops_that_were_found,_in_r²SCAN_at_the_lower_cutoff_eV": [2.15, 2.5, 2.58, 2.93, 2.96], "notes": ["While its hops were searched, it settled 0.09 eV under the first search's lowest form, in r²SCAN, and they start from there.", "r²SCAN's search also met a minimum 0.44 eV under the start, with the defect 5.1 Å away and 4 of the atoms moved by over 0.5 Å."]}], "note_on_the_runs": "A run of rough relaxations has up to four, with the time of all and the steps of the longest.", "run_times": ["rough r²SCAN relaxations of a search, in our DFT code, 12 runs (169 atoms): 156 to 1,629 s each on 4 vCPUs (AMD EPYC, AMD EPYC 9755, Intel Xeon).", "rough r²SCAN bands, with their saddles and descents, in our DFT code, 39 runs (169 atoms): 149 to 7,067 s each on 4 vCPUs (AMD EPYC, AMD EPYC 9755, Intel Xeon).", "r²SCAN saddle search and single point, in our DFT code, 2 runs (169 atoms): 223 to 263 s each on 8 vCPUs (AMD EPYC).", "single points in HSE06, DD-PBE0, HISS, with the search for lower states, in our DFT code, 4 runs (169 atoms): 39 to 56 s each on one H100.", "HSE06 saddle search and single point, in our DFT code, 2 runs (169 atoms): 26 to 28 s each on one H100.", "r²SCAN relaxation and single point, in our DFT code, 2 runs (169 atoms): 215 to 245 s each on 8 vCPUs (AMD EPYC).", "HSE06 relaxation and single point, in our DFT code, 2 runs (169 atoms): 25 to 32 s each on one H100.", "the whole cell's rough r²SCAN force constants, by finite differences, in our DFT code, 4 runs (169 atoms): 166 to 188 s each on one H100.", "single points in r²SCAN, HSE06, DD-PBE0, HISS, with the search for lower states, in our DFT code, 2 runs (169 atoms): 57 to 64 s each on one H100."]}